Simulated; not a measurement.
{"formula": "GdSiO", "space_group": "R-3m", "property": "magnetic ordering temperature, exchange couplings and magnons", "method": {"name": "r²SCAN fit to collinear orders' energies, with a classical Monte Carlo", "program": "The DFT code and UppASD 6.0.2", "known_error": "Our tests had too few crystals with such spins to give its error."}, "notes": ["These values belong to the calculated collinear order, which may well not be the real one, and another order would have others.", "The couplings are from the energies of collinear orders, with the relaxed crystal held. 16 runs were made, in cells of up to 24 atoms. The k-meshes have 48 to 242 points.", "The Curie–Weiss temperature is much rougher than an ordering temperature, and can have the wrong sign where couplings compete.", "A coupling's neighbours are the number of such pairs that an atom of its first site has, on average.", "With the same couplings, quantum spins S would have mean-field and Curie–Weiss temperatures (S + 1)/S times as large as these classical ones.", "The model leaves out the spins' dipolar energy, which matters where they order at a few kelvin.", "The remaining notes are on the crystal's structure and ground state.", "r²SCAN can choose the wrong magnetic order, or give one to a crystal that really has none."], "caution": "Some of these results are doubtful; see the notes after them.", "values": {"neel_temperature_K": null, "mean_field_temperature_K": null, "curie_weiss_temperature_K": -48, "model_keeps_the_order": null, "magnon_bandwidth_meV": null, "mean_spins_with_what_they_induce_μB": {"Gd": 7.0}, "chief_couplings": [{"pair": "Gd–Gd", "distance_Å": 3.67, "neighbours": 3, "spins": "67% opposed", "J_meV": -0.88}, {"pair": "Gd–Gd", "distance_Å": 3.82, "neighbours": 6, "spins": "67% opposed", "J_meV": -0.92}, {"pair": "Gd–Gd", "distance_Å": 5.95, "neighbours": 3, "spins": "67% opposed", "J_meV": -1.18}, {"pair": "Gd–Gd", "distance_Å": 7.07, "neighbours": 3, "spins": "parallel", "J_meV": -0.22}]}, "structure": {"cell": {"a": 3.823, "c": 25.344}, "sites": [["Gd", "6c", 0, 0, 0.2244], ["Si", "6c", 0, 0, 0.3523], ["O", "6c", 0, 0, 0.1316]], "relaxed_in": "r²SCAN", "starting_structure": "a guess, made by putting other elements into another crystal's structure, and relaxing or resizing it with learned potentials"}, "ground_state": {"method": "r²SCAN", "program": "dft", "energy_above_hull_meV_per_atom": 0, "magnetic_order": "antiferromagnetic"}, "notes_on_the_results": {"notes": ["They are fitted to E = −Σ J e·e over pairs of unit vectors, so a positive J favours parallel spins. There are 7 couplings, out to 7.1 Å, which take in those of longer bonds. Of the couplings, 3 are too small to tell from none, and taken as none. The fit misses the energies by 0.12 meV per spin, where those energies span 8.0 meV per spin. So large a misfit could hide weak couplings that matter, so the results are rough.", "All of one atom's couplings add up to: Gd +3.24 meV. In such a sum each counts as positive where it favours this order. In the model, parallel spins lie 7.8 meV per spin above this order, with the structure held.", "Cooled in UppASD, the model ends in a spiral or canted state, 0.23 meV per spin below this order. That gain is 12.3% of the cooled state's energy. In that state the Gd–Gd pairs at 3.82 Å that are opposed in this order have a mean cosine of −0.44, and the Gd–Gd pairs at 3.82 Å that are parallel in this order have a mean cosine of 0.00. The gain is under twice what the fit misses its own energies by, so it doesn't show which state is really lower.", "In a classical Monte Carlo (UppASD) the cooled state orders at 5.1 K, against 14 K in mean field. Since that state isn't the collinear order that was calculated, neither of its temperatures is given as a value.", "The remaining notes are on the crystal's structure and ground state.", "At its size, the gap in r²SCAN is typically 20 to 40% too narrow, by our tests, and can be under half the real one."]}, "run_times": {"this_property": ["r²SCAN single point, 8 runs (spin-polarised): from 10 s (6 atoms, 242 k-points) to 20 s (12 atoms, 96 k-points) on 4 vCPUs (AMD EPYC), summing to 1.9 min.", "r²SCAN single point, 8 runs (spin-polarised): from 6 s to 13 s (both of those: 12 atoms, 135 k-points) on 16 vCPUs, summing to 84 s.", "UppASD, classical Heisenberg Monte Carlo temperature scan with the model's ground state (4 spins and 30 couplings per cell, supercells of some thousands of spins): 4.1 min on 16 vCPUs (AMD EPYC).", "Together these used 96 vCPU-minutes."]}}